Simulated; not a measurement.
{"formula": "Sc3IrO", "space_group": "R-3c", "property": "plasma frequency and Fermi velocity", "method": {"name": "r²SCAN", "program": "The DFT code and BoltzTraP2 26.3.1", "known_error": "In our tests on 28 metals, its plasma frequencies missed the measured ones by 13% in the median and were mostly too high, most of all in the magnets Fe and FeSn, at 1.7 and 2.6 times the measured."}, "notes": ["BoltzTraP2 interpolated the bands from 366 irreducible k-points. The sums over the Fermi surface are at 300 K, without spin–orbit coupling. The plasma frequency is Drude's, unscreened. All electrons are taken to have one mean free path λ, which isn't calculated. Correlations that make electrons heavier are left out.", "These are the figures of the magnetic order that is given, and can change much with that order.", "The remaining notes are on the crystal's structure and ground state.", "r²SCAN can give a metal moments that are too large, or that the real one lacks, and can choose the wrong order."], "values": {"plasma_frequency_eV": 2.93, "rms_fermi_velocity_1e5_m_per_s": 2.43, "resistivity_times_mean_free_path_1e-16_ohm_m2": 15.3, "lowest_plasma_frequency_eV": 2.45, "highest_plasma_frequency_eV": 3.13, "resistivity_times_mean_free_path_along_best_axis_1e-16_ohm_m2": 13.6, "resistivity_times_mean_free_path_along_worst_axis_1e-16_ohm_m2": 20.4, "spin_polarisation_of_current_percent": 16}, "structure": {"cell": {"a": 6.12, "c": 14.881}, "sites": [["Sc", "18e", 0.4217, 0, 0.25], ["Ir", "6a", 0, 0, 0.25], ["O", "6b", 0, 0, 0]], "relaxed_in": "r²SCAN", "starting_structure": "a guess, made by putting other elements into another crystal's structure, and relaxing or resizing it with learned potentials"}, "ground_state": {"method": "r²SCAN", "program": "dft", "energy_above_hull_meV_per_atom": 18, "magnetic_order": "ferromagnetic", "kind_of_order_is_decided_in_this_method": false}, "notes_on_the_results": {"notes": ["The plasma frequency is 3.13 eV in the ab plane and 2.45 along c, with a root mean square of 2.93.", "The resistivity times λ is 13.6 × 10⁻¹⁶ Ω m² in the ab plane and 20.4 along c, with a harmonic mean of 15.3.", "The mean plasma frequency is 2.23 eV for the majority spin and 1.90 eV for the minority spin, which add in squares. In these sums the two spins have 0.47 and 0.42 states per eV and atom, with root-mean-square velocities of 2.56 and 2.29 × 10⁵ m/s. With one relaxation time, the current's spin polarisation is 16%, in favour of the majority spin.", "The remaining notes are on the crystal's structure and ground state.", "The crystal's relaxation began in space group C2/c with 10 atoms in the primitive cell, and ended within 0.03 Å of the higher symmetry of space group R-3c."]}, "run_times": {"this_property": ["r²SCAN single point with band energies, 3 runs (10 atoms, 8×8×8 k-mesh, spin-polarised): from 24 s (bands at 366 k-points) to 28 s (bands at 150 k-points) on 16 vCPUs (AMD EPYC), summing to 76 s.", "BoltzTraP2, band interpolation and Boltzmann transport, 2 runs (10 atoms, 13 bands): 10 s (150 irreducible k-points) and 11 s (366 irreducible k-points) on 4 vCPUs (Intel Xeon).", "Together these used 22 vCPU-minutes."]}}